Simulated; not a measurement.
{"formula": "CaCu5In2", "space_group": "Immm", "property": "plasma frequency and Fermi velocity", "method": {"name": "r²SCAN", "program": "The DFT code and BoltzTraP2 26.3.1", "known_error": "In our tests on 28 metals, its plasma frequencies missed the measured ones by 13% in the median and were mostly too high, most of all in the magnets Fe and FeSn, at 1.7 and 2.6 times the measured."}, "notes": ["BoltzTraP2 interpolated the bands from 1840 irreducible k-points. The sums over the Fermi surface are at 300 K, without spin–orbit coupling. The plasma frequency is Drude's, unscreened. All electrons are taken to have one mean free path λ, which isn't calculated. Correlations that make electrons heavier are left out."], "values": {"plasma_frequency_eV": 6.08, "rms_fermi_velocity_1e5_m_per_s": 8.59, "resistivity_times_mean_free_path_1e-16_ohm_m2": 11.8, "lowest_plasma_frequency_eV": 5.92, "highest_plasma_frequency_eV": 6.38, "resistivity_times_mean_free_path_along_best_axis_1e-16_ohm_m2": 10.7, "resistivity_times_mean_free_path_along_worst_axis_1e-16_ohm_m2": 12.8}, "structure": {"cell": {"a": 3.821, "b": 6.591, "c": 11.149}, "sites": [["Ca", "2a", 0, 0, 0], ["Cu", "2d", 0.5, 0, 0.5], ["Cu", "8l", 0, 0.1825, 0.3907], ["In", "4j", 0.5, 0, 0.2524]], "relaxed_in": "r²SCAN", "starting_structure": "a guess, made by putting other elements into a known structure and scaling its cell"}, "ground_state": {"method": "r²SCAN", "program": "dft", "energy_above_hull_meV_per_atom": 159, "magnetic_order": "none"}, "notes_on_the_results": {"notes": ["The plasma frequency is 6.38 eV along b, 5.94 along a and 5.92 along c, with a root mean square of 6.08. On their own k-mesh, these sums have 0.34 states per eV and atom at the Fermi level.", "The resistivity times λ is 10.7 × 10⁻¹⁶ Ω m² along b, 12.1 along a and 12.8 along c, with a harmonic mean of 11.8."]}, "run_times": {"this_property": ["r²SCAN single point with band energies (8 atoms, 300 k-points, bands at 98 k-points): 21 s on 4 vCPUs (AMD EPYC).", "r²SCAN single point with band energies, 7 runs (8 atoms, 300 k-points): from 9 s (bands at 250 k-points) to 19 s (bands at 320 k-points) on 16 vCPUs (AMD EPYC), summing to 1.8 min.", "BoltzTraP2, band interpolation and Boltzmann transport, 4 runs (8 atoms, 6 bands): from 9 s (98 irreducible k-points) to 34 s (1,840 irreducible k-points) on 4 vCPUs (AMD EPYC), summing to 67 s.", "Together these used 34 vCPU-minutes."]}}